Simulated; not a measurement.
{"series": "Paramagnetic Cu on a cation's site, where that cation's formal charge and the defect's charge add to +5, with S = 1", "what_changes": "the host or the site, and with them perhaps the atom that holds the spin", "about": "These values are gathered from the members' own records, and the series may have further members that aren't given here. A pair of members is compared in the methods that have both. The methods disagree on it if two put it in opposite orders, each by more than any stated margin, and it's otherwise too close to tell if one is within that margin. Signs are counted likewise. A percentage is null where the mean size is within the margin. Agreement between methods doesn't show that they're right.", "quantities": [{"quantity": "the isotropic hyperfine coupling of ⁶³Cu, in MHz", "methods_and_checks": ["These are calculated by DFT in VASP, in HSE06, a dielectric-dependent PBE0, r²SCAN and PBEsol, all at HSE06's static structure, with no spin–orbit coupling. Even in the hybrids, a small isotropic part can be off by tens of per cent or more for that reason, as each record's tests on radicals show. Each cell has one k-point. For the same spin density a coupling goes as 1/S. Against measured couplings, HSE06's median error in size was 7% for nuclei other than transition-metal guests' own, which passed our check, and 39% for those, which missed it: d³ and d⁵ ions were too small, and the d⁷ and d⁸ ions of Co, Ni and Cu too large."], "members": [{"member": "Cu_Hf(+1) in monoclinic HfO₂", "note": "another state is close; perhaps not the lowest state", "HSE06": -49.0, "DD-PBE0": -47.9, "r²SCAN": -47.9, "PBEsol": -33.1}, {"member": "Cu_La(+2) in hexagonal La₂O₃", "note": "perhaps not the lowest state", "HSE06": -0.64, "DD-PBE0": -0.53, "r²SCAN": -0.85, "PBEsol": -5.77}, {"member": "Cu_Y(+2) in bixbyite Y₂O₃", "note": "on site 2 of Y's 2 kinds (6 O at a mean 2.28 Å in the crystal); perhaps not the lowest state", "HSE06": -5.92, "DD-PBE0": -6.55, "r²SCAN": -0.15, "PBEsol": -0.97}, {"member": "Cu_Zr(+1) in monoclinic ZrO₂", "note": "a small coupling of Zr is rough; perhaps not the lowest state", "HSE06": -49.5, "DD-PBE0": -48.2, "r²SCAN": -49.9, "PBEsol": -35.9}], "agreement": {"margin": 1.0, "all methods": {"on_each_member's_sign": {"agree": 2, "disagree": 0, "too_close_to_tell": 2}, "on_each_pair's_order": {"agree": 4, "disagree": 1, "too_close_to_tell": 1}}, "DD-PBE0 against HSE06": {"on_each_member's_sign": {"agree": 3, "disagree": 0, "too_close_to_tell": 1}, "on_each_pair's_order": {"agree": 5, "disagree": 0, "too_close_to_tell": 1}, "mean_difference": 0.47, "mean_absolute_difference_as_percent_of_the_mean_size": 3.0, "mean_absolute_difference_in_changes_between_members_as_percent_of_their_mean_size": 3.6}, "r²SCAN against HSE06": {"on_each_member's_sign": {"agree": 2, "disagree": 0, "too_close_to_tell": 2}, "on_each_pair's_order": {"agree": 4, "disagree": 0, "too_close_to_tell": 2}, "mean_difference": 1.57, "mean_absolute_difference_as_percent_of_the_mean_size": 7.1, "mean_absolute_difference_in_changes_between_members_as_percent_of_their_mean_size": 10.5}, "PBEsol against HSE06": {"on_each_member's_sign": {"agree": 2, "disagree": 0, "too_close_to_tell": 2}, "on_each_pair's_order": {"agree": 4, "disagree": 1, "too_close_to_tell": 1}, "mean_difference": 7.33, "mean_absolute_difference_as_percent_of_the_mean_size": 37.7, "mean_absolute_difference_in_changes_between_members_as_percent_of_their_mean_size": 37.8}}}, {"quantity": "the net spin in the space that is nearer to the guest than to any other atom, in electrons", "methods_and_checks": ["These are calculated by DFT in VASP, in HSE06, a dielectric-dependent PBE0, r²SCAN and PBEsol, all at HSE06's static structure, with no spin–orbit coupling. Even in the hybrids, a small isotropic part can be off by tens of per cent or more for that reason, as each record's tests on radicals show. Each cell has one k-point. For the same spin density a coupling goes as 1/S. Against measured couplings, HSE06's median error in size was 7% for nuclei other than transition-metal guests' own, which passed our check, and 39% for those, which missed it: d³ and d⁵ ions were too small, and the d⁷ and d⁸ ions of Co, Ni and Cu too large."], "members": [{"member": "Cu_Hf(+1) in monoclinic HfO₂", "note": "another state is close; perhaps not the lowest state", "HSE06": 0.004, "DD-PBE0": 0.009, "r²SCAN": 0.037, "PBEsol": 0.049}, {"member": "Cu_La(+2) in hexagonal La₂O₃", "note": "perhaps not the lowest state", "HSE06": -0.003, "DD-PBE0": -0.002, "r²SCAN": 0.003, "PBEsol": 0.017}, {"member": "Cu_Y(+2) in bixbyite Y₂O₃", "note": "on site 2 of Y's 2 kinds (6 O at a mean 2.28 Å in the crystal); perhaps not the lowest state", "HSE06": -0.003, "DD-PBE0": -0.004, "r²SCAN": 0.023, "PBEsol": 0.047}, {"member": "Cu_Zr(+1) in monoclinic ZrO₂", "note": "a small coupling of Zr is rough; perhaps not the lowest state", "HSE06": 0.005, "DD-PBE0": 0.011, "r²SCAN": 0.037, "PBEsol": 0.053}], "agreement": {"margin": 0.02, "all methods": {"on_each_member's_sign": {"agree": 0, "disagree": 0, "too_close_to_tell": 4}, "on_each_pair's_order": {"agree": 0, "disagree": 0, "too_close_to_tell": 6}}, "DD-PBE0 against HSE06": {"on_each_member's_sign": {"agree": 0, "disagree": 0, "too_close_to_tell": 4}, "on_each_pair's_order": {"agree": 0, "disagree": 0, "too_close_to_tell": 6}, "mean_difference": 0.00275, "mean_absolute_difference_as_percent_of_the_mean_size": null, "mean_absolute_difference_in_changes_between_members_as_percent_of_their_mean_size": null}, "r²SCAN against HSE06": {"on_each_member's_sign": {"agree": 0, "disagree": 0, "too_close_to_tell": 4}, "on_each_pair's_order": {"agree": 0, "disagree": 0, "too_close_to_tell": 6}, "mean_difference": 0.0243, "mean_absolute_difference_as_percent_of_the_mean_size": null, "mean_absolute_difference_in_changes_between_members_as_percent_of_their_mean_size": null}, "PBEsol against HSE06": {"on_each_member's_sign": {"agree": 0, "disagree": 0, "too_close_to_tell": 4}, "on_each_pair's_order": {"agree": 0, "disagree": 0, "too_close_to_tell": 6}, "mean_difference": 0.0408, "mean_absolute_difference_as_percent_of_the_mean_size": null, "mean_absolute_difference_in_changes_between_members_as_percent_of_their_mean_size": null}}}]}